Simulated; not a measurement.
{"series": "Wet etching of Si(OH)₃–OSi(OH)₃ by H₃O⁺ (hydrolysis)", "what_changes": "the number of explicit waters", "about": "These values are gathered from the members' own records, and the series may have further members that aren't given here. A pair of members is compared in the methods that have both. The methods disagree on it if two put it in opposite orders, each by more than any stated margin, and it's otherwise too close to tell if one is within that margin. Signs are counted likewise. A percentage is null where the mean size is within the margin. Agreement between methods doesn't show that they're right.", "quantities": [{"quantity": "the free-energy barrier at 25 °C, in kJ/mol, as the largest rise from the separate reactants, their complex or an intermediate", "methods_and_checks": ["Each cluster is a free molecule, whose name gives the bond that breaks after a dash, or as atoms 1 and 2 of its SMILES, and one step's rate isn't a film's etch rate. The functionals' values are def2-TZVPD single points by PySCF 2.15.1, in SMD water unless another continuum is named, on B3LYP-D4's structures, which a learned potential proposed, and with B3LYP-D4's vibrations. Any CCSD(T) is Psi4 1.11's DLPNO, with MP2's correction to the basis limit and ωB97M-V's solvation. The separate reactants are the cluster alone, and the etchant with its waters, each at 1 mol/L but for water, which is pure. Every method's barrier is along the path whose top is the lowest found by ωB97M-V, though it may start from a minimum beside that path, and every method's highest free energy is on that same path, which needn't be the lowest by the other methods. These calculations missed their check against measurements. ωB97M-V's barriers are 13 kJ/mol (17%) off on average for molecules in water, and order 49 of 53 clearly different pairs rightly, but its differences are about as far off as the measured ones are large. Against films' etch rates it's 27 kJ/mol (30%) off for Si, Ge and their compounds, and 44 (54%) too low for metals' oxides. It orders only 24 of 35 clear pairs of films rightly, and wrongly makes nitride faster than silica in dilute HF, and Ge slower than Si in H₂O₂.", {"for": ["no further water molecules", "1 further water molecule"], "about": "The continuum alone hydrates a small ion too weakly, so with few waters the separate reactants lie too high, by tens of kJ/mol where there are none, and the levels above them are too low. The barrier can still be much higher, with so little water to carry a proton or hydrate the group that leaves."}, "Water's own path also runs in such a bath, so a barrier above water's doesn't mean that this etchant slows the step.", {"for": ["2 further water molecules", "3 further water molecules", "4 further water molecules", "6 further water molecules"], "about": "H₃O⁺ has to stay beside the bond, and one of its own few waters attacks, so its barrier is probably higher than in a bath. "}], "members": [{"member": "no further water molecules", "note": "Associative.", "ωB97M-V": 87.8, "PBE0-D3(BJ)": 98.1, "r²SCAN-D4": 95.9, "LC-ωPBE-D3(BJ)": 93.1, "CCSD(T)": 91.8, "ωB97M-V in C-PCM": 78.4}, {"member": "1 further water molecule", "note": "Associative.", "ωB97M-V": 83.0, "PBE0-D3(BJ)": 84.9, "r²SCAN-D4": 84.3, "LC-ωPBE-D3(BJ)": 85.9, "CCSD(T)": 87.4, "ωB97M-V in C-PCM": 73.3}, {"member": "2 further water molecules", "note": "Associative.", "PBE0-D3(BJ)": 85.4, "LC-ωPBE-D3(BJ)": 86.8, "ωB97M-V in C-PCM": 73.7}, {"member": "3 further water molecules", "note": "Associative.", "PBE0-D3(BJ)": 89.9, "r²SCAN-D4": 83.6, "LC-ωPBE-D3(BJ)": 90.8, "CCSD(T)": 94.7, "ωB97M-V in C-PCM": 87.2}, {"member": "4 further water molecules", "note": "Associative. Its record lists a doubt.", "PBE0-D3(BJ)": 82.0, "r²SCAN-D4": 76.9, "LC-ωPBE-D3(BJ)": 85.5, "ωB97M-V in C-PCM": 81.6}, {"member": "6 further water molecules", "note": "Associative. Its record lists a doubt.", "PBE0-D3(BJ)": 79.1, "r²SCAN-D4": 70.9, "LC-ωPBE-D3(BJ)": 83.6, "ωB97M-V in C-PCM": 83.6}]}, {"quantity": "the path's highest free energy above the separate reactants at 25 °C, in kJ/mol", "methods_and_checks": ["Each cluster is a free molecule, whose name gives the bond that breaks after a dash, or as atoms 1 and 2 of its SMILES, and one step's rate isn't a film's etch rate. The functionals' values are def2-TZVPD single points by PySCF 2.15.1, in SMD water unless another continuum is named, on B3LYP-D4's structures, which a learned potential proposed, and with B3LYP-D4's vibrations. Any CCSD(T) is Psi4 1.11's DLPNO, with MP2's correction to the basis limit and ωB97M-V's solvation. The separate reactants are the cluster alone, and the etchant with its waters, each at 1 mol/L but for water, which is pure. Every method's barrier is along the path whose top is the lowest found by ωB97M-V, though it may start from a minimum beside that path, and every method's highest free energy is on that same path, which needn't be the lowest by the other methods. These calculations missed their check against measurements. ωB97M-V's barriers are 13 kJ/mol (17%) off on average for molecules in water, and order 49 of 53 clearly different pairs rightly, but its differences are about as far off as the measured ones are large. Against films' etch rates it's 27 kJ/mol (30%) off for Si, Ge and their compounds, and 44 (54%) too low for metals' oxides. It orders only 24 of 35 clear pairs of films rightly, and wrongly makes nitride faster than silica in dilute HF, and Ge slower than Si in H₂O₂.", {"for": ["no further water molecules", "1 further water molecule"], "about": "The continuum alone hydrates a small ion too weakly, so with few waters the separate reactants lie too high, by tens of kJ/mol where there are none, and the levels above them are too low. The barrier can still be much higher, with so little water to carry a proton or hydrate the group that leaves."}, "Water's own path also runs in such a bath, so a barrier above water's doesn't mean that this etchant slows the step.", {"for": ["2 further water molecules", "3 further water molecules", "4 further water molecules", "6 further water molecules"], "about": "H₃O⁺ has to stay beside the bond, and one of its own few waters attacks, so its barrier is probably higher than in a bath. "}], "members": [{"member": "no further water molecules", "ωB97M-V": 72.7, "PBE0-D3(BJ)": 72.3, "r²SCAN-D4": 72.8, "LC-ωPBE-D3(BJ)": 74.3, "CCSD(T)": 78.4, "ωB97M-V in C-PCM": 46.1}, {"member": "1 further water molecule", "ωB97M-V": 83.0, "PBE0-D3(BJ)": 84.9, "r²SCAN-D4": 84.3, "LC-ωPBE-D3(BJ)": 85.9, "CCSD(T)": 87.4, "ωB97M-V in C-PCM": 73.3}, {"member": "2 further water molecules", "PBE0-D3(BJ)": 85.4, "LC-ωPBE-D3(BJ)": 86.8, "ωB97M-V in C-PCM": 73.7}, {"member": "3 further water molecules", "PBE0-D3(BJ)": 89.9, "r²SCAN-D4": 83.6, "LC-ωPBE-D3(BJ)": 90.8, "CCSD(T)": 94.7, "ωB97M-V in C-PCM": 87.2}, {"member": "4 further water molecules", "PBE0-D3(BJ)": 82.0, "r²SCAN-D4": 76.9, "LC-ωPBE-D3(BJ)": 85.5, "ωB97M-V in C-PCM": 81.6}, {"member": "6 further water molecules", "PBE0-D3(BJ)": 79.1, "r²SCAN-D4": 70.9, "LC-ωPBE-D3(BJ)": 83.6, "ωB97M-V in C-PCM": 83.6}]}]}